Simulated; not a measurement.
{"formula": "La2GeWO8", "space_group": "I-4", "property": "band gap", "method": {"name": "HSE06, without phonons or spin–orbit coupling, but for the values that name the coupling", "program": "dft"}, "notes": ["The change that spin–orbit coupling makes to the gap is from HSE06 made self-consistent with it.", "Coordinates of k are in the reciprocal axes of the conventional cell."], "values": {"band_gap_eV": 4.64, "gap_type": "indirect", "valence_top_at": "zone-boundary point k = (0.5, 0, 0.5)", "conduction_bottom_at": "zone-boundary point k = (0.5, 0.5, 0)", "least_direct_gap_eV": 4.81, "least_direct_gap_at": "zone-boundary point k = (0.5, 0.5, 0)", "band_gap_with_spin_orbit_eV": 4.62, "least_direct_gap_with_spin_orbit_eV": 4.79}, "structure": {"cell": {"a": 5.301, "c": 11.676}, "sites": [["La", "2a", 0, 0, 0], ["La", "2c", 0, 0.5, 0.25], ["Ge", "2b", 0, 0, 0.5], ["W", "2d", 0, 0.5, 0.75], ["O", "8g", 0.1419, 0.2506, 0.8301], ["O", "8g", 0.153, 0.7652, 0.4156]], "relaxed_in": "r²SCAN", "starting_structure": "a guess, made by putting other elements into another crystal's structure, and relaxing or resizing it with learned potentials"}, "ground_state": {"method": "r²SCAN", "program": "dft", "energy_above_hull_meV_per_atom": 0, "band_gap_eV": 3.54, "band_gap_with_spin_orbit_eV": 3.52, "magnetic_order": "none"}, "notes_on_the_results": {"on_the_method": {"known_error": "In our tests on 35 oxides of early transition metals to which it gave over 4 eV, HSE06's gap was always wider than the measured one, mostly an edge of absorption, by 1.0 eV on average."}}, "run_times": {"this_property": ["HSE06 single point with band energies, 2 runs (12 atoms, 32 k-points): 20 s (bands at 4 k-points) and 24 s (bands at 1 k-point) on 16 vCPUs (AMD EPYC).", "HSE06+SOC single point with band energies (12 atoms, 32 k-points, bands at 1 k-point): 2.1 min on 16 vCPUs (AMD EPYC).", "Together these used 46 vCPU-minutes."]}}